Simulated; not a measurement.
{"formula": "Ra2CrH6", "space_group": "Fm-3m", "property": "magnetic ground state among collinear orders", "method": {"name": "r²SCAN", "program": "dft", "known_error": "On metals of V to Ni other than oxides and halides in our tests, it told rightly whether a magnet has a net moment or is an antiferromagnet in 82 of 96, made strong magnets' net moments 14% too large on average, and gave moments to 13 of 22 that have no magnetic order."}, "notes": ["The moments are spins alone, and a site's is that within a sphere whose radius is about 0.4 of its atom's shortest bond.", "The values with spin–orbit coupling rest on a further run, with no atom moved and the spins started along c. All the others leave it out.", "Moments that are too large can reverse the polarisation's sign, as they do in iron.", "Nearly all the compounds of Ra from which the hull is built are copies of like elements' compounds, so a missing competing phase is likelier than usual.", "In our tests r²SCAN made most magnetic metals' net moments too large, a few by over half. A weak moment can be several times too large, and even a large one may not be real."], "caution": "Some of these results are doubtful; see the notes after them.", "structure": {"cell": {"a": 8.288}, "sites": [["Ra", "8c", 0.25, 0.25, 0.25], ["Cr", "4a", 0, 0, 0], ["H", "24e", 0.2146, 0, 0]], "relaxed_in": "r²SCAN", "starting_structure": "a guess, made by putting other elements into another crystal's structure, with its cell estimated from like compounds, by learned potentials and a fit to DFT's volumes"}, "values": {"magnetic_order": "ferromagnetic", "kind_of_order_is_decided_in_this_method": true, "net_moment_μB_per_formula_unit": 3.08, "magnetisation_T": 0.25, "site_moments_μB": {"Cr": 2.19}, "spin_polarisation_at_fermi_level_percent": -39, "with_spin_orbit": {"sizes_of_spin_moments_μB": {"Cr": 2.01}, "net_spin_moment_μB_per_formula_unit": 2.67}, "without_it_on_the_same_k_points": {"sizes_of_spin_moments_μB": {"Cr": 2.02}, "net_spin_moment_μB_per_formula_unit": 2.68}, "list_of_orders": [{"order": "parallel spins", "energy_meV_per_magnetic_atom": 0}, {"order": "spins opposed in 1/4 of the Cr–Cr pairs at 5.86 Å", "energy_meV_per_magnetic_atom": 48}, {"order": "spins opposed in half of the Cr–Cr pairs at 5.86 Å", "energy_meV_per_magnetic_atom": 118}, {"order": "spins opposed in 2/3 of the Cr–Cr pairs at 5.86 Å (1.7 μB on Cr)", "energy_meV_per_magnetic_atom": 134}]}, "ground_state": {"method": "r²SCAN", "program": "dft", "energy_above_hull_meV_per_atom": 0}, "notes_on_the_results": {"notes": ["By their coarse meshes of k-points, the list's energies can be several meV off.", "The polarisation is averaged over about 0.1 eV, and is negative since it favours the minority spin.", "This is the lowest state found from five collinear starts. The list's distances and energies, per Cr, are from rougher runs with fewer k-points, on the structure relaxed from parallel spins. With the two compared states relaxed and with the full k-points, the best other state of short period (spins opposed in half of the pairs at 5.86 Å) lies 88 meV per Cr higher. An order that turns over less often, as with two layers up and two down, or unevenly, as with one spin in four, lies closer to parallel spins, at +43 meV per Cr with the full k-points, but isn't counted as the best other state. The list leaves out the state without moments, which lies at +1447.", "The best other state has relaxed into a structure that differs from the ground state's by a strain of up to 2.4% and shifts of up to 0.02 Å. A start with parallel spins that is relaxed from there reaches no clearly lower form."]}}